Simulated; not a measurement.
{"material": "Pm-3m YbPd(110) on P-3m1 La₂O₂Se(01-11)", "family": "metals on semiconductors and insulators", "design": {"substrate": "La2O2Se", "film": "YbPd", "fit": 1}, "method": "One abrupt interface between two stoichiometric slabs in vacuum, at 0 K, with the film strained to the substrate. Indices are on the axes of each space group's standard setting. Each crystal was relaxed beforehand in r²SCAN+rVV10 in VASP. The learned potential PET-MAD ranked its faces and endings, and with D3 chose the arrangement, and but for magnetic metals and some other magnets set the film's thinning and inner displacements and each slab's far face, which DFT holds as they are. r²SCAN+rVV10 in our DFT code (PAW, 480 eV, dipole correction) relaxed up to 6 Å on each side of the interface, and the same atoms of each slab alone, for up to three pairs of endings. The values are those of the pair with the highest work of separation less the cost of its two cuts, which is the potential's less what the bare slabs gain in DFT. Band edges are those of the unstrained bulk crystals in HSE06, plus any spin–orbit shift from r²SCAN in VASP, lined up by the atoms' potentials in each slab's middle, and followed to the interface along any field there.", "check_against_measurements": {"summary": "The barriers were compared with published measurements on 249 pairs, whatever face was measured and with a pair's two barriers related by its measured gap, and were 0.45 eV off for electrons and 0.53 for holes (root mean square), with the largest misses on wide gaps. Their differences between two substrates under one metal beat predicting none, though for electrons only narrowly without the gaps of over 5 eV, but those between two metals on one substrate didn't: they were 0.44 eV off against 0.38, though 70% of those measured at 0.2 eV or more had the right sign. The works were compared with those of 62 pairs, mostly from liquid drops on ceramics or glass and then raised by 28% (the median by which the solid metals' calculated surface energies exceed their liquids' measured surface tensions), and were 0.76 J/m² too high on average, most of all on nitrides, SiC and diamond, and their differences were worse than predicting none (1.04 against 0.54 J/m²). The dipole is unchecked. Where two metals' barriers were calculated to differ by 0.65 eV or more, the measured difference was typically a third of that, so a ranking of metals is the calculation's, and may not hold in real contacts. The 25 electron barriers that were calculated at 0.6 eV or less, with 1.5 eV or more for holes, were 0.5 eV too low on average. About a fifth of the library was added after this comparison: most of its magnets, ordered alloys and semimetals, every crystal of over 24 atoms, and those with Pr, Nd or a noble gas. Eleven electron barriers with those metals, seven of them Cr's, were then 0.77 eV off, or 0.43 without Cr on BN, which was 2.2 eV too low. Three more were stopped unfinished.", "properties": {"electron barrier": {"bar": "missed, with an error in a change of substrate of 0.63 eV, against a bar of 0.40 and 1.31 for predicting no change", "least_change_taken_as_resolved": "0.65 eV"}, "hole barrier": {"bar": "missed, with an error in a change of substrate of 0.80 eV, against a bar of 0.40 and 1.71 for predicting no change", "least_change_taken_as_resolved": "0.8 eV"}}, "failed": {"a barrier's change between two metals on one substrate": "an error of 0.44 eV, against a bar of 0.40 and 0.38 for predicting no change", "work of separation": "an error in a change of 1.04 J/m², against a bar of 0.45 and 0.54 for predicting no change"}}, "warnings": ["Nothing tests how far the two crystals would react in time, or whether this interface could be grown. Other faces, endings or oxygen contents can give very different values."], "caution": "Some of these results are doubtful; see the notes after them.", "substrate": {"formula": "La2O2Se", "space_group": "P-3m1", "lattice_lengths_A": [4.074, 4.074, 7.153], "face": "(01-11)", "cells_in_the_ending": 1, "outer_planes_before_relaxing": "O, La₂Se at 0.9 Å, O at 1.8 Å", "on_the_relaxed_bare_face": "each element's outermost atom lies at a depth of 0.0 Å for O, 0.5 Å for Se and 0.5 Å for La", "hse06_gap_eV": 3.26, "r2scan_rvv10_gap_without_spin_orbit_coupling_eV": 2.71, "spin_orbit_coupling_included": true, "bare_ionisation_energy_eV": 5.08, "bare_electron_affinity_eV": 1.82}, "film": {"formula": "YbPd", "space_group": "Pm-3m", "lattice_lengths_A": [3.39, 3.39, 3.39], "face": "(110)", "cells_in_the_ending": 1, "outer_planes_before_relaxing": "YbPd, YbPd at 2.4 Å", "on_the_relaxed_bare_face": "each element's outermost atom lies at a depth of 0.0 Å for Yb and 0.2 Å for Pd", "note": "The lattice lengths are the unstrained crystal's, and the bare levels the strained film's.", "bare_work_function_eV": 3.41}, "fit": "4 cells of YbPd(110) on 2 of La₂O₂Se(01-11), with [1-1-2] along [2-1-10], in 65.0 Å² and 100 atoms; the film is strained by +4.8% and −4.6% in the plane and +0.5% along its normal", "values": {"electron_barrier_eV": 0.6, "hole_barrier_eV": 2.67, "work_of_separation_J_per_m2": 1.08, "shortest_distance_across_A": 2.26, "interface_dipole_eV": 0.99}, "standard_errors": {}, "definitions": {"electron_barrier_eV": "The substrate's conduction edge less the Fermi level.", "hole_barrier_eV": "The Fermi level less the substrate's valence edge.", "work_of_separation_J_per_m2": "The energy to part the interface into two relaxed slabs, with the film still strained.", "shortest_distance_across_A": "The shortest distance between an atom of the substrate and one of the film.", "interface_dipole_eV": "How far joining raises the film's levels against the substrate's, from where a common vacuum level puts them."}, "search": ["the learned potential PET-MAD, with D3's dispersion, relaxed 32 placings, and has a work of separation of 1.17 J/m² for this one", "La₂O₂Se ends, before relaxing and in one cell of its face, in O, La₂Se at 0.9 Å, O at 1.8 Å", "YbPd ends, before relaxing and in one cell of its face, in YbPd, YbPd at 2.4 Å", "the potential has no spin, and was given Ca in place of Yb"], "other_endings": [], "bonding": "shortest distance across 2.26 Å (Yb–O, the film's atom first); contacts within 1.17 times their covalent radii and 0.7 Å of both atoms' shortest: Yb–O 3.1 per nm² at 2.26–2.43 Å, Pd–Se 3.1 per nm² at 2.96–2.97 Å, Pd–La 6.2 per nm² at 3.11–3.48 Å, Yb–Se 4.6 per nm² at 3.18–3.27 Å, Yb–La 3.1 per nm² at 3.65–3.75 Å", "structure": {"cell_A": [[-8.148, 0.0, 0.0], [2.037, -7.975, 0.0], [0.0, 0.0, 43.2]], "symbols": "O La Se La O O La Se La O O La Se La O O La Se La O O La Se La O O La Se La O O La Se La O O La Se La O O La Se La O O La Se La O O La Se La O O La Se La O Yb Pd Yb Pd Yb Pd Yb Pd Yb Pd Yb Pd Yb Pd Yb Pd Yb Pd Yb Pd Yb Pd Yb Pd Yb Pd Yb Pd Yb Pd Yb Pd Yb Pd Yb Pd Yb Pd Yb Pd", "substrate_atoms": 60, "positions_from_the_learned_potential_A": [[-6.11, -4.68, 6.83], [-0.01, -5.74, 7.36], [-0.0, -0.22, 7.32], [-6.11, -2.57, 7.74], [-0.0, -3.59, 8.51], [-0.0, -6.26, 9.7], [-6.11, -7.34, 10.45], [-6.11, -1.72, 10.65], [-0.0, -4.11, 10.81], [-6.11, -5.19, 11.54], [-6.11, -7.81, 12.86], [-6.11, -0.92, 13.64], [0.0, -3.29, 13.78], [-6.11, -5.66, 13.93], [0.0, -6.75, 14.7], [-6.11, -1.4, 16.03], [0.0, -2.49, 16.8], [-6.11, -4.85, 16.95], [-0.0, -7.22, 17.09], [0.0, -0.33, 17.87], [-0.03, -2.94, 19.21], [-6.12, -4.02, 19.86], [0.01, -6.39, 20.19], [-0.04, -0.78, 20.23], [-6.09, -1.79, 20.91], [-6.1, -4.48, 22.19], [0.08, -5.39, 23.15], [-1.95, -7.79, 23.77], [-6.02, -2.24, 23.16], [0.14, -3.12, 23.87], [-2.04, -4.68, 6.83], [-4.08, -5.74, 7.36], [-4.08, -0.22, 7.32], [-2.04, -2.57, 7.74], [-4.07, -3.59, 8.51], [-4.08, -6.26, 9.7], [-2.04, -7.34, 10.45], [-2.04, -1.72, 10.65], [-4.07, -4.11, 10.81], [-2.04, -5.19, 11.54], [-2.04, -7.81, 12.86], [-2.04, -0.92, 13.64], [-4.07, -3.29, 13.78], [-2.04, -5.66, 13.93], [-4.07, -6.75, 14.7], [-2.04, -1.4, 16.03], [-4.07, -2.49, 16.8], [-2.04, -4.85, 16.95], [-4.07, -7.22, 17.09], [-4.07, -0.33, 17.87], [-4.04, -2.94, 19.19], [-2.04, -4.03, 19.95], [-4.08, -6.41, 20.12], [-4.03, -0.77, 20.19], [-2.06, -1.86, 21.07], [-2.02, -4.53, 22.37], [-4.14, -5.59, 22.99], [1.98, -7.89, 23.64], [-2.09, -2.43, 23.43], [-4.2, -3.5, 23.96], [-7.54, -1.92, 36.37], [0.35, -4.92, 36.09], [-0.92, -3.92, 33.72], [-6.27, -2.92, 33.84], [-7.54, -1.92, 31.22], [0.35, -4.91, 31.22], [-0.88, -3.93, 28.78], [-6.27, -2.87, 28.6], [0.47, -2.02, 26.05], [0.43, -5.0, 26.28], [0.1, -7.91, 36.37], [-2.2, -2.92, 36.09], [-3.47, -1.92, 33.72], [-0.66, -0.92, 33.84], [0.1, -7.9, 31.22], [-2.19, -2.92, 31.22], [-3.5, -1.88, 28.73], [-0.7, -0.93, 28.64], [0.1, -7.88, 26.11], [-2.13, -2.94, 26.46], [-5.0, -3.92, 36.37], [-5.25, -6.91, 36.09], [-6.52, -5.91, 33.72], [-3.72, -4.91, 33.84], [-5.0, -3.92, 31.22], [-5.25, -6.91, 31.22], [-6.47, -5.9, 28.67], [-3.69, -4.89, 28.69], [-4.86, -3.84, 26.15], [-5.24, -6.8, 26.04], [-2.45, -5.91, 36.37], [-4.74, -0.93, 36.09], [-3.98, -7.9, 33.72], [-1.17, -6.91, 33.84], [-2.45, -5.91, 31.22], [-4.74, -0.93, 31.22], [-4.03, -7.91, 28.66], [-1.15, -6.91, 28.7], [-2.42, -5.98, 26.27], [-4.9, -0.92, 26.18]], "relaxed_positions_A": [[-6.11, -4.68, 6.83], [-0.01, -5.74, 7.36], [-0.0, -0.22, 7.32], [-6.11, -2.57, 7.74], [-0.0, -3.59, 8.51], [-0.0, -6.26, 9.7], [-6.11, -7.34, 10.45], [-6.11, -1.72, 10.65], [-0.0, -4.11, 10.81], [-6.11, -5.19, 11.54], [-6.11, -7.81, 12.86], [-6.11, -0.92, 13.64], [0.0, -3.29, 13.78], [-6.11, -5.66, 13.93], [0.0, -6.75, 14.7], [-6.11, -1.4, 16.03], [0.0, -2.49, 16.8], [-6.11, -4.85, 16.95], [0.0, -7.22, 17.09], [0.0, -0.33, 17.87], [-0.02, -2.94, 19.2], [-6.12, -4.03, 19.91], [0.0, -6.4, 20.15], [-0.04, -0.8, 20.28], [-6.09, -1.81, 20.94], [-6.1, -4.5, 22.21], [0.06, -5.42, 23.19], [-1.93, -7.83, 23.66], [-6.03, -2.27, 23.23], [0.11, -3.16, 23.91], [-2.04, -4.68, 6.83], [-4.08, -5.74, 7.36], [-4.08, -0.22, 7.32], [-2.04, -2.57, 7.74], [-4.07, -3.59, 8.51], [-4.08, -6.26, 9.7], [-2.04, -7.34, 10.45], [-2.04, -1.72, 10.65], [-4.07, -4.11, 10.81], [-2.04, -5.19, 11.54], [-2.04, -7.81, 12.86], [-2.04, -0.92, 13.64], [-4.07, -3.29, 13.78], [-2.04, -5.66, 13.93], [-4.07, -6.75, 14.7], [-2.04, -1.4, 16.03], [-4.07, -2.49, 16.8], [-2.04, -4.85, 16.95], [-4.07, -7.22, 17.09], [-4.07, -0.33, 17.87], [-4.06, -2.95, 19.18], [-2.04, -4.04, 19.98], [-4.08, -6.42, 20.11], [-4.04, -0.78, 20.23], [-2.07, -1.88, 21.04], [-2.05, -4.55, 22.36], [-4.15, -5.65, 23.06], [1.94, -7.98, 23.53], [-2.11, -2.46, 23.47], [-4.22, -3.56, 24.05], [-7.52, -2.0, 36.33], [0.38, -5.0, 36.05], [-0.89, -4.0, 33.68], [-6.24, -3.0, 33.8], [-7.52, -2.0, 31.18], [0.38, -4.99, 31.18], [-0.85, -4.01, 28.79], [-6.26, -2.99, 28.64], [0.48, -2.16, 26.1], [0.47, -5.08, 26.34], [0.12, -7.99, 36.33], [-2.17, -3.0, 36.05], [-3.44, -2.0, 33.68], [-0.64, -1.0, 33.8], [0.12, -7.98, 31.18], [-2.17, -3.0, 31.18], [-3.48, -1.95, 28.74], [-0.67, -1.01, 28.64], [0.12, -7.96, 26.14], [-2.14, -3.01, 26.52], [-4.97, -4.0, 36.33], [-5.23, -6.99, 36.05], [-6.5, -5.99, 33.68], [-3.69, -4.99, 33.8], [-4.97, -4.0, 31.18], [-5.22, -6.99, 31.18], [-6.43, -5.98, 28.68], [-3.65, -4.94, 28.73], [-4.83, -3.91, 26.2], [-5.22, -6.91, 26.12], [-2.42, -5.99, 36.33], [-4.72, -1.01, 36.05], [-3.95, -7.98, 33.68], [-1.15, -6.99, 33.8], [-2.42, -5.99, 31.18], [-4.71, -1.01, 31.18], [-4.01, -8.0, 28.66], [-1.11, -7.0, 28.71], [-2.4, -6.04, 26.36], [-4.86, -0.98, 26.25]], "largest_force_eV_per_A": 0.067}, "notes_on_the_results": {"known_limit": "Against measurements of liquid metals on crystals with a gap, this method's works of separation did worse than predicting no change. They are those of ideal, clean faces, and can be many times the measured ones, above all on diamond, SiC and nitrides. "}, "run_times": ["structure search with the learned potential PET-MAD and D3 (100 atoms): 114 s on 16 vCPUs (AMD EPYC).", "r²SCAN+rVV10 potentials and edges of a bulk crystal in our DFT code (5 atoms): 5 s on 16 vCPUs (AMD EPYC).", "HSE06 band edges of a bulk crystal in our DFT code (5 atoms): 7 s on 16 vCPUs (AMD EPYC).", "r²SCAN+rVV10 relaxation of a slab in our DFT code, 2 runs (40 to 100 atoms): 370 to 3,357 s each on 16 vCPUs (Intel Xeon).", "r²SCAN+rVV10 single point of a slab in our DFT code, 2 runs (40 to 100 atoms): 357 to 6,159 s each on 16 vCPUs (AMD EPYC, Intel Xeon).", "r²SCAN+rVV10 relaxation of a slab in our DFT code (60 atoms): 69 s on 16 vCPUs (Intel Xeon).", "r²SCAN+rVV10 single point of a slab in our DFT code (60 atoms): 46 s on 16 vCPUs (AMD EPYC)."]}